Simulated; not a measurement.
{"series": "Core-level shifts of the host's atoms around a guest on a site of Si next to Ti on a site of Hf in hafnon, HfSiO₄", "what_changes": "the guest and the charge, and with them at times the shape or the kind of site", "about": "These values are gathered from the members' own records, and the series may have further members that aren't given here. A pair of members is compared in the methods that have both. The methods disagree on it if two put it in opposite orders, each by more than any stated margin, and it's otherwise too close to tell if one is within that margin. Signs are counted likewise. A percentage is null where the mean size is within the margin. Agreement between methods doesn't show that they're right.", "quantities": [{"quantity": "the O 1s shift of any O that is bonded to H, or else of the defect's own O, or else of the one whose bonds it changes most, or if our count of bonds finds none, of the one within 5.5 Å that has the largest initial-state shift, against its own site in the perfect crystal (or, if it's on none, the mean of the sites), in eV", "methods_and_checks": ["Each is a ΔSCF shift in VASP, with a whole core hole, on r²SCAN's structure in a cell of 180 sites, and is positive for a higher binding energy. A small v is a vacancy. This method missed its lab check: r²SCAN's shifts of hosts' atoms were a mean 56% off those measured for the same bonds at surfaces, at interfaces and in films, mostly too large at charged defects and too small at neutral ones, and its shifts of guests were 89% off. That of Si–H in silicon had the wrong sign, and no metal's line was checked."], "members": [{"member": "Al_Si–Ti_Hf(-1)", "note": "The O is on or near a site of its own, 1.7 Å from the nearest part of the defect, and has 1 Al at 1.75 Å, 1 Ti at 1.89 Å and 1 Hf at 2.27 Å.", "r²SCAN": -1.12, "HSE06": -1.1, "PBEsol": -1.08}, {"member": "B_Si–Ti_Hf(-1)", "note": "The O is on or near a site of its own, 1.5 Å from the nearest part of the defect, and has 1 B at 1.52 Å, 1 Ti at 2.00 Å and 1 Hf at 2.15 Å.", "r²SCAN": -0.85, "HSE06": -0.82, "PBEsol": -0.8}, {"member": "P_Si–Ti_Hf(+1)", "note": "The O is on or near a site of its own, 1.5 Å from the nearest part of the defect, and has 1 P at 1.53 Å, 1 Hf at 2.18 Å and 1 Ti at 2.43 Å.", "r²SCAN": 1.1, "HSE06": 1.12, "PBEsol": 1.03}], "agreement": {"margin": 0.1, "all methods": {"on_each_member's_sign": {"agree": 3, "disagree": 0}, "on_each_pair's_order": {"agree": 3, "disagree": 0}}, "HSE06 against r²SCAN": {"on_each_member's_sign": {"agree": 3, "disagree": 0}, "on_each_pair's_order": {"agree": 3, "disagree": 0}, "mean_difference": 0.0233, "mean_absolute_difference_as_percent_of_the_mean_size": 2.3, "mean_absolute_difference_in_changes_between_members_as_percent_of_their_mean_size": 0.5}, "PBEsol against r²SCAN": {"on_each_member's_sign": {"agree": 3, "disagree": 0}, "on_each_pair's_order": {"agree": 3, "disagree": 0}, "mean_difference": 0.00667, "mean_absolute_difference_as_percent_of_the_mean_size": 5.2, "mean_absolute_difference_in_changes_between_members_as_percent_of_their_mean_size": 5.4}}}]}